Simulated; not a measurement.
{"title": "Ordered monolayers of R–OH (R = octyl) on bare rutile TiO₂(110)", "method": "Plane-wave PAW DFT in VASP 6.6.1, at 0 K with no vibrations. rev-vdW-DF2 relaxed the structures, and r²SCAN+rVV10, optB88-vdW and BEEF-vdW are single points on those. The three vdW-DFs use VASP's recommended PAW datasets at 500 eV, and r²SCAN+rVV10 harder ones at 600 eV. The single points have real-space projectors, a dipole correction and on a metal a finer mesh of k-points than the relaxations. Smearing is Gaussian, of 0.15 eV on a metal and otherwise 0.03, and energies are extrapolated to none. At each density, rigid molecules with extended chains were packed from random starts, the learned potential PET-MAD-S with D3 relaxed and varied the best of those, and DFT relaxed the lowest few. The free molecule is the lowest of up to four conformers, with its chain extended. A second search on the potential began from the lowest arrangements of the heads and their protons that it had found with ethyl tails. Where a layer seemed to lie too high it had a further start, which was built from a like layer with another tail or on a like face, or came from a longer search on the potential.", "known_errors": "This kind of calculation missed our marks against measured monolayers, each of which was compared at its measured density, or else at the one with the lowest energy per molecule. For 33 layers the change of work function was off by 0.5 to 0.6 eV (69 to 87%, by the functional), mostly too negative, which is about as poor as guessing one value. Only 8 of those were measured from a clean face, and there rev-vdW-DF2 was off by 0.4 eV (56%). The tilts of 22 were off by 23° (109%), mostly too large. The thicknesses of 13 were off by 18%, and the densities of 18 by 19%, both mostly too small. The energies are unchecked. A second, harder search of 55 random layers found a packing over 0.1 eV lower for 3 of them, by up to 0.3 eV (16%). It moved their changes of work function, which depend strongly on the packing, by about 0.14 eV (12%) on average, and by up to 1.6 eV. Finer k-points moved 16 layers' energies by at most 0.02 eV (0.3% on average). The layer is a perfect crystal with at most three molecules in its cell, on a flat face. So small a cell can space the heads unevenly, which overstates a layer's crowding. A real layer has disordered chains, domains and pinholes, and may rebuild the face, as thiolates do on Cu, Ag and Au by binding adatoms. The search started from the stated form of the head, with acidic protons free to move, so another form may be lower. No barrier to forming the layer, or to its falling apart, was calculated. The energies leave out the entropy that a gas loses on binding, and any solvent, so they don't by themselves say which density forms. ", "face": {"name": "bare rutile TiO₂(110)", "made": "The slab was cut from the bulk crystal, with 3 trilayers, of which the lowest is held. Its back has split water, which stands in for the crystal below. It keeps the lattice constants of r²SCAN+rVV10, and was relaxed again in each layer's own cell.", "caveat": "Binding on this face swings with the number of layers. On the bare slab, split water is bound about 0.1 eV (8%) more strongly than the mean for six and seven layers, and NH₃ within 2% of it. The slab's highest filled level lies in its lower half, about 0.3 eV inside the upper half's gap."}, "molecule": {"formula": "C₈H₁₈O", "smiles": "OCCCCCCCC", "R": "octyl"}, "equation": "R–OH → RO* + H*", "notation": "* marks what is on the face, and a negative energy is downhill from the clean face and the gas. The H* is on one of the face's anions. A tilt is from the face's normal, and the thickness runs from the clean face's highest atom to each molecule's highest, both other than H, and is averaged over the cell's molecules. The change of work function is that of the vacuum level over the face, against that under the slab. It leaves out band bending.", "layers": [{"molecules_per_nm²": 5.23, "area_per_molecule_Å²": 19.1, "molecules_in_the_cell": 2, "k_points": "3×3", "energy_of_the_equation_per_molecule_eV": {"rev-vdW-DF2": -1.49, "r²SCAN+rVV10": -1.58, "optB88-vdW": -1.85, "BEEF-vdW": -1.1}, "energy_per_area_in_rev-vdW-DF2_eV_per_nm²": -7.8, "change_of_work_function_eV": {"rev-vdW-DF2": -1.63, "r²SCAN+rVV10": -1.61, "optB88-vdW": -1.63, "BEEF-vdW": -1.57}, "tilt_of_each_tail_degrees": [26, 24], "thickness_Å": 10.3, "gauche_bonds_within_the_cell's_tails": 0, "each_molecule's_bonds_to_the_face_Å": ["none", "O–Ti 1.86"], "packings_relaxed_with_the_potential": 449, "DFT's_other_packings_above_it_eV_per_molecule": [0.04, 0.11, 0.15], "notes_on_the_results": {"doubts": ["Not every molecule has a bond to the face, going by distances.", "Protons moved as it relaxed. In each cell the molecules have given 1 to the face, where by the equation they give 2. The values are of the relaxed structure."]}}, {"molecules_per_nm²": 3.49, "area_per_molecule_Å²": 28.7, "molecules_in_the_cell": 2, "k_points": "2×3", "energy_of_the_equation_per_molecule_eV": {"rev-vdW-DF2": -1.79, "r²SCAN+rVV10": -1.93, "optB88-vdW": -2.15, "BEEF-vdW": -1.29}, "energy_per_area_in_rev-vdW-DF2_eV_per_nm²": -6.2, "change_of_work_function_eV": {"rev-vdW-DF2": -1.65, "r²SCAN+rVV10": -1.65, "optB88-vdW": -1.65, "BEEF-vdW": -1.6}, "tilt_of_each_tail_degrees": [54, 56], "thickness_Å": 6.9, "gauche_bonds_within_the_cell's_tails": 0, "each_molecule's_bonds_to_the_face_Å": ["O–Ti 2.27", "O–Ti 1.86"], "packings_relaxed_with_the_potential": 447, "DFT's_other_packings_above_it_eV_per_molecule": [0.0, 0.1], "notes_on_the_results": {"doubts": ["Protons moved as it relaxed. In each cell the molecules have given 1 to the face, where by the equation they give 2. The values are of the relaxed structure."]}}, {"molecules_per_nm²": 2.61, "area_per_molecule_Å²": 38.3, "molecules_in_the_cell": 1, "k_points": "3×3", "energy_of_the_equation_per_molecule_eV": {"rev-vdW-DF2": -1.68, "r²SCAN+rVV10": -1.82, "optB88-vdW": -2.03, "BEEF-vdW": -1.23}, "energy_per_area_in_rev-vdW-DF2_eV_per_nm²": -4.4, "change_of_work_function_eV": {"rev-vdW-DF2": -1.35, "r²SCAN+rVV10": -1.33, "optB88-vdW": -1.34, "BEEF-vdW": -1.28}, "tilt_of_each_tail_degrees": [64], "thickness_Å": 5.6, "gauche_bonds_within_the_cell's_tails": 0, "each_molecule's_bonds_to_the_face_Å": ["O–Ti 1.84"], "packings_relaxed_with_the_potential": 214, "DFT's_other_packings_above_it_eV_per_molecule": [0.02, 0.02]}], "between_the_densities": {"molecules_per_nm²_with_the_lowest_energy_per_molecule": {"rev-vdW-DF2": 3.49, "r²SCAN+rVV10": 3.49, "optB88-vdW": 3.49, "BEEF-vdW": 3.49}, "one_density_is_within_0.05_eV_of_the_lowest_in_every_method": true, "energy_of_each_added_molecule_eV": {"from 2.61 to 3.49 per nm²": {"rev-vdW-DF2": -2.1, "r²SCAN+rVV10": -2.3, "optB88-vdW": -2.5, "BEEF-vdW": -1.5}, "from 3.49 to 5.23 per nm²": {"rev-vdW-DF2": -0.9, "r²SCAN+rVV10": -0.9, "optB88-vdW": -1.2, "BEEF-vdW": -0.7}}, "note": "An added molecule's energy is a small difference between two layers, which magnifies their errors several times."}, "structure_of_one_layer": {"molecules_per_nm²": 3.49, "cell_Å": [[-8.591, 1.743, 0.0], [1.449, -6.973, 0.0], [0.0, 0.0, 42.0]], "atoms_Å": ["O -8.49 1.58 1.39 held", "H -6.45 -4.73 1.00 held", "O -4.30 0.87 2.00 held", "H -3.32 -5.46 1.43 held", "Ti -4.76 -3.49 3.27 held", "Ti -1.66 -5.23 3.27 held", "O -1.94 0.15 3.27 held", "O -2.82 -3.64 3.27 held", "O -4.30 0.87 4.54 held", "O -8.58 1.71 5.32", "Ti -4.27 0.85 6.62", "Ti -3.52 -2.62 6.40", "O -2.39 -4.22 6.58", "O -0.89 -6.28 6.56", "O -8.56 1.76 7.88", "O -4.27 0.83 8.56", "Ti -8.55 1.73 10.08", "Ti -1.68 -5.34 9.90", "O -1.91 0.10 9.96", "O -2.83 -3.68 9.90", "O -4.26 0.86 11.13", "O -4.66 -3.65 1.39 held", "H -4.07 -2.98 1.00 held", "O -0.47 -4.36 2.00 held", "H -0.94 -3.72 1.43 held", "Ti -2.38 -1.74 3.27 held", "Ti 0.72 -3.49 3.27 held", "O -6.70 -3.33 3.27 held", "O -0.44 -1.90 3.27 held", "O -0.47 -4.36 4.54 held", "O -4.74 -3.51 5.29", "Ti -0.44 -4.37 6.68", "Ti -1.13 -0.86 6.66", "O -0.01 -2.47 6.61", "O -7.09 -2.78 6.53", "O -4.75 -3.47 7.83", "O -0.41 -4.43 8.55", "Ti -4.74 -3.51 9.60", "Ti -7.76 -1.72 9.88", "O -6.65 -3.36 9.98", "O -0.42 -1.93 9.81", "O -0.49 -4.31 11.17", "O -2.28 -1.90 1.39 held", "H -1.69 -1.24 1.00 held", "O -6.68 -0.87 2.00 held", "H -7.15 -0.23 1.43 held", "Ti 0.00 0.00 3.27 held", "Ti -5.49 0.00 3.27 held", "O -4.32 -1.59 3.27 held", "O -5.20 -5.38 3.27 held", "O -6.68 -0.87 4.54 held", "O -2.33 -1.75 5.31", "Ti -6.65 -0.90 6.60", "Ti -5.98 -4.41 6.53", "O -6.21 1.01 6.57", "O -4.71 -1.04 6.53", "O -2.40 -1.76 7.88", "O -6.61 -0.91 8.56", "Ti -2.32 -1.81 9.73", "Ti -5.45 -0.04 10.04", "O -4.27 -1.67 10.04", "O -5.16 -5.35 9.98", "O -6.69 -0.87 11.12", "O -10.53 -0.28 11.96", "C -11.61 -0.24 12.95", "C -11.62 1.07 13.70", "C -12.90 1.27 14.50", "C -12.90 2.62 15.22", "C -14.15 2.87 16.07", "C -14.14 4.24 16.74", "C -15.44 4.56 17.49", "C -15.41 5.93 18.17", "H -12.55 -0.37 12.39", "H -11.48 -1.11 13.62", "H -11.53 1.89 12.96", "H -10.73 1.12 14.36", "H -13.02 0.46 15.24", "H -13.76 1.21 13.82", "H -12.00 2.71 15.85", "H -12.82 3.42 14.45", "H -15.05 2.77 15.43", "H -14.24 2.08 16.84", "H -13.29 4.30 17.44", "H -13.96 5.02 15.98", "H -16.28 4.52 16.78", "H -15.63 3.77 18.24", "H -14.62 5.98 18.93", "H -15.23 6.73 17.44", "H -16.37 6.15 18.67", "O -0.01 -0.16 11.93", "C 0.94 0.13 12.96", "C 0.82 1.56 13.48", "C -0.49 1.86 14.21", "C -0.52 3.25 14.85", "C -1.79 3.53 15.65", "C -1.80 4.87 16.38", "C -3.09 5.14 17.15", "C -3.11 6.49 17.88", "H 0.77 -0.59 13.78", "H 1.96 -0.05 12.56", "H 0.95 2.28 12.65", "H 1.67 1.72 14.17", "H -0.65 1.10 15.00", "H -1.33 1.76 13.50", "H 0.36 3.36 15.52", "H -0.40 4.02 14.06", "H -2.67 3.47 14.98", "H -1.93 2.72 16.40", "H -0.94 4.91 17.09", "H -1.63 5.69 15.66", "H -3.94 5.10 16.44", "H -3.26 4.33 17.87", "H -2.32 6.54 18.64", "H -2.95 7.32 17.18", "H -4.07 6.66 18.38", "H -0.98 -3.62 11.69", "H -1.25 -1.31 12.16"]}, "run_times": ["rev-vdW-DF2 relaxation of a molecule in VASP, with the learned potential PET-MAD-S choosing the steps, 2 runs (27 atoms): 233 to 370 s each on 32 vCPUs (AMD EPYC).", "single points of a molecule in VASP, in rev-vdW-DF2, optB88-vdW, BEEF-vdW (27 atoms): 374 s on 32 vCPUs (AMD EPYC).", "single points of a molecule in VASP, in r²SCAN+rVV10 (27 atoms): 314 s on 32 vCPUs (Intel Xeon).", "search over packings with the learned potential PET-MAD-S and D3, 12 runs (60 to 117 atoms): 421 to 1,496 s each on 32 vCPUs (AMD EPYC, Intel Xeon).", "rev-vdW-DF2 relaxation in VASP, with the learned potential PET-MAD-S choosing the steps, 13 runs (63 to 117 atoms): 378 to 1,095 s each on 32 vCPUs (AMD EPYC).", "rev-vdW-DF2 relaxation in VASP, with the learned potential PET-MAD-S choosing the steps, 4 runs (42 atoms): 548 to 1,089 s each on 16 vCPUs (AMD EPYC, Intel Xeon).", "single points in VASP, in rev-vdW-DF2, optB88-vdW, BEEF-vdW, 4 runs (63 to 117 atoms): 411 to 808 s each on 32 vCPUs (AMD EPYC, Intel Xeon).", "single points in VASP, in r²SCAN+rVV10, 5 runs (42 to 117 atoms): 767 to 2,686 s each on 32 vCPUs (AMD EPYC).", "single points in VASP, in rev-vdW-DF2, with spin, 3 runs (69 to 117 atoms): 308 to 1,001 s each on 32 vCPUs (AMD EPYC, Intel Xeon).", "single points in VASP, in rev-vdW-DF2, optB88-vdW, BEEF-vdW (42 atoms): 627 s on 16 vCPUs (AMD EPYC).", "search over packings with the learned potential PET-MAD-S and D3, 6 runs (51 to 69 atoms): 182 to 493 s each on 16 vCPUs (AMD EPYC, Intel Xeon)."]}